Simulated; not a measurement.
{"property": "nucleation of a metal on a surface: a small cluster, flat against heaped", "metal": "Rh", "atoms": 4, "substrate": "bare α-MoO₃(010)", "series": ["Rh clusters on bare α-MoO₃(010), by the number of atoms", "Clusters of 4 atoms on bare α-MoO₃(010), by the metal", "Clusters of 4 Rh atoms, by the substrate"], "slab": "The slab was cut from the bulk crystal, with one double layer of octahedra, of which the lower Mo and two in three of their O are held. Its cell has 72 atoms. The face's indices are those of the setting Pbnm. The slab is one sheet. A metal can give electrons to this oxide's low empty band. Its energies would then depend more on the cell, the k-mesh and any self-trapping, which weren't tested here.", "method": "Plane-wave PAW DFT, with a dipole correction, a 2×2 k-mesh shifted off Γ and 0.03 eV of Gaussian smearing, from which the energies are extrapolated to none. r²SCAN+rVV10 (cutoff 570 eV) chose the structures. PBEsol (510 eV) and rev-vdW-DF2 (510 eV) relaxed those again wherever they give a value, with no wider search. All are on r²SCAN+rVV10's lattice. HSE06+D3(BJ) (510 eV) gives single points on r²SCAN+rVV10's structures. In the DFT code each final energy had a search for lower electronic states with collinear spins, which doesn't try every magnetic order. There is no spin–orbit, zero-point or thermal term, and no vibrations were calculated. The free atom is in each method's lowest state, which needn't be the real atom's.", "search": "The learned potentials PET-MAD-S v1.6.0 and PET-OMat-S v1.0.0 (with D3) and a third one relaxed 450 random, grown and altered starts, and any that split or came within 4.3 Å of its periodic image was dropped. r²SCAN+rVV10 at 450 eV on a 1×1 k-mesh shifted off Γ began to relax 21 of their low structures, and went on with 4, of which 3 had the full settings. A potential also chose some of the relaxations' steps, but every structure here ends on DFT's own forces (at most 0.06 eV/Å, or 0.08 in the other relaxed methods).", "definitions": "A cluster is heaped if an atom sits on top of others, or stands over 1.2 Å above one and clearly further from the slab, so an upright one counts. Any other is called flat, and can be tilted, puckered or even three-dimensional. Either may be a saddle. One under which a bond of the slab has parted counts apart, as reacted. Reactions, alloying and defects weren't searched for. But for their difference, the energies are of the lower of flat and heaped, and a positive binding is a gain.", "known_errors": "This method missed our own marks against measurements. In r²SCAN+rVV10, dimers' binding on metals had a median error of 47% (0.09 eV; always guessing the measured median gives 34%), too strong in 6 of 14, with the right sign in 10 of 11 changes over 0.1 eV. Lone atoms' binding, nearly all on metals, had a median error of 26% (0.53 eV; always guessing the measured median gives 15%), too strong in 21 of 26, with the right sign in 48 of 62 changes over 0.1 eV. Whether the flat cluster of six is the lower gave the observed wetting in 50 of 59 pairs, and wrongly said 'wets' in 9 and 'does not wet' in 0, while guessing that metals alone are wetted gets 50. No nitride, silica or passivated face was among these. A search of twice the effort from another seed, on 25 random pairs of this sort, ended over 0.1 eV lower for 8 of 129 structures and as much higher for 1 (by at most 1.2 eV, or 11% of that one's binding against free atoms). It found 6 forms that the first hadn't, and missed 3. With a denser mesh (and a metal one layer thicker) or a wider sheet, the binding per atom of 12 clusters of four against free atoms moved by at most 0.09 eV (2%). Heaped less flat moved by at most 0.11 eV (10% of its mean size), but for one case whose new search missed the lowest heap, by 2.0 eV.", "doubts": ["Some of these results are doubtful; see the notes after them."], "note": "Its heaped form reaches 2.0 Å deeper than the flat one, into the surface or a hollow of it, and so isn't a mound on top.", "energies_eV": {"heaped less flat, for the whole cluster (positive if flat is lower)": {"r²SCAN+rVV10": -0.28, "PBEsol": -0.12, "rev-vdW-DF2": 0.08, "HSE06+D3(BJ)": -0.64}, "binding per atom, against lone adatoms": {"r²SCAN+rVV10": 0.38, "PBEsol": 0.52, "rev-vdW-DF2": 0.44, "HSE06+D3(BJ)": 0.3}, "binding of the last atom, against a lone adatom": {"r²SCAN+rVV10": 0.76, "PBEsol": 0.88, "rev-vdW-DF2": 0.68}, "energy per atom over the bulk metal": {"r²SCAN+rVV10": 1.92, "PBEsol": 1.92, "rev-vdW-DF2": 1.91}, "binding per atom, against free atoms": {"r²SCAN+rVV10": 3.87, "PBEsol": 4.75, "rev-vdW-DF2": 4.2, "HSE06+D3(BJ)": 3.21}, "binding against two clusters, of 2 and 2 atoms": {"r²SCAN+rVV10": 0.67, "PBEsol": 0.78, "rev-vdW-DF2": 0.6, "HSE06+D3(BJ)": 1.12}}, "agreement_on_the_sign": {"heaped less flat, for the whole cluster (positive if flat is lower)": "the methods disagree", "binding per atom, against lone adatoms": "all 4 methods agree"}, "structures_in_r²SCAN+rVV10": {"surface_cell_ang": [[11.04, 0.0], [0.0, 11.71]], "flat": {"shape": "planar", "raised_atoms": 0, "distances_between_neighbours_ang": [2.54, 2.54, 2.57, 2.57, 2.95], "each_atom's_nearest_in_the_slab_ang": ["O 2.00, O 2.00", "O 2.03, O 2.03", "O 1.96, O 2.00", "O 1.96, O 2.00"], "heights_over_the_clean_slab's_highest_atom_but_H_ang": [0.22, 0.28, 0.29, 0.29], "largest_move_of_a_slab_atom_but_H_ang": 0.44, "bader_charge_e": 1.67, "atoms'_Hirshfeld_moments_muB": [0.0, 0.0, 0.0, 0.0], "moment_of_the_cell_muB": 0.0, "highest_filled_and_lowest_empty_level_on_the_mesh_from_the_vacuum_eV": [-5.88, -5.41], "binding_within_the_cluster_lifted_off_and_frozen_eV": 8.01, "binding_of_that_frozen_cluster_to_the_slab_eV": 7.18, "distance_to_its_periodic_image_ang": 6.9, "atoms_from_its_middle_ang": ["Rh 0.00 1.49 -0.05", "Rh 0.00 -1.46 0.01", "Rh 2.09 -0.01 0.02", "Rh -2.09 -0.01 0.02"], "nearest_slab_atoms_ang": ["O 1.96 -1.97 -0.05", "O -1.96 -1.97 -0.05", "O -1.94 1.98 -0.04", "O 1.94 1.97 -0.04", "Mo 1.77 -1.59 -1.94", "Mo -1.77 -1.59 -1.94", "O -1.80 0.05 -2.59", "O 1.80 0.05 -2.59", "Mo 1.77 2.11 -1.92", "Mo -1.78 2.11 -1.92", "O 0.00 1.95 -2.69", "O 0.00 -1.98 -2.65"]}, "heaped": {"shape": "three-dimensional", "raised_atoms": 1, "distances_between_neighbours_ang": [2.66, 2.67, 2.76], "each_atom's_nearest_in_the_slab_ang": ["O 1.97, O 1.98, O 1.99, O 2.02", "O 1.98, O 2.04, O 2.18", "O 1.95, O 1.97", "O 1.96, O 1.97"], "heights_over_the_clean_slab's_highest_atom_but_H_ang": [-1.81, 0.15, 0.33, 0.27], "largest_move_of_a_slab_atom_but_H_ang": 0.54, "bader_charge_e": 2.36, "atoms'_Hirshfeld_moments_muB": [0.0, -1.0, -0.2, -0.5], "moment_of_the_cell_muB": -2.0, "highest_filled_and_lowest_empty_level_on_the_mesh_from_the_vacuum_eV": [-5.84, -5.51], "binding_within_the_cluster_lifted_off_and_frozen_eV": 5.52, "binding_of_that_frozen_cluster_to_the_slab_eV": 9.95, "distance_to_its_periodic_image_ang": 7.7, "atoms_from_its_middle_ang": ["Rh 2.35 0.01 -1.55", "Rh 0.55 -0.09 0.42", "Rh -1.50 -1.78 0.59", "Rh -1.40 1.87 0.54"], "nearest_slab_atoms_ang": ["O -3.44 -1.71 0.43", "O -3.34 2.12 0.44", "O 4.31 0.16 -1.44", "O 0.46 -2.05 0.58", "O 0.57 1.95 0.47", "O 2.20 -1.96 -1.71", "O 0.37 0.09 -1.75", "O 2.30 2.02 -1.72", "O 2.24 0.04 -4.08", "Mo 4.13 -1.78 -1.22", "Mo 0.26 2.22 -1.37", "Mo 0.18 -2.02 -1.32", "Mo -3.27 -1.57 -1.34", "Mo -3.21 2.31 -1.33", "O -1.48 2.10 -2.15", "O -1.52 -1.81 -2.13", "Mo 4.21 2.34 -1.26", "O -3.27 0.18 -1.55", "Mo 2.24 1.78 -4.30", "O 4.05 -1.83 -3.73", "O 4.21 -1.89 0.44", "O -3.25 -3.69 -1.53", "O 0.24 -3.80 -1.51"]}}, "states_in_HSE06+D3(BJ)": {"flat": {"moment_of_the_cell_muB": 0.0, "highest_filled_and_lowest_empty_level_on_the_mesh_from_the_vacuum_eV": [-6.54, -5.15]}, "heaped": {"moment_of_the_cell_muB": -2.0, "highest_filled_and_lowest_empty_level_on_the_mesh_from_the_vacuum_eV": [-5.94, -5.22]}, "clean slab": {"band_edges_from_the_vacuum_on_a_2x2_mesh_through_Gamma_eV": [-9.62, -6.35]}, "D3's_part_of_heaped_less_flat_which_can_jump_with_coordination_eV": -0.09}, "lone_adatom": {"binding_against_the_free_atom_eV": {"r²SCAN+rVV10": 3.49, "PBEsol": 4.23, "rev-vdW-DF2": 3.76, "HSE06+D3(BJ)": 2.91}, "in_r²SCAN+rVV10": {"each_atom's_nearest_in_the_slab_ang": ["O 1.94, O 1.94"], "heights_over_the_clean_slab's_highest_atom_but_H_ang": [0.2], "largest_move_of_a_slab_atom_but_H_ang": 0.25, "bader_charge_e": 0.61, "atoms'_Hirshfeld_moments_muB": [0.9], "moment_of_the_cell_muB": 1.0, "highest_filled_and_lowest_empty_level_on_the_mesh_from_the_vacuum_eV": [-7.09, -6.12]}}, "free_atom's_unpaired_electrons": {"r²SCAN+rVV10": 3.0, "PBEsol": 3.0, "rev-vdW-DF2": 3.0, "HSE06+D3(BJ)": 3.0}, "bulk_metal_cohesive_energy_eV": {"r²SCAN+rVV10": 5.79, "PBEsol": 6.67, "rev-vdW-DF2": 6.11}, "clean_slab_in_r²SCAN+rVV10": {"band_edges_from_the_vacuum_on_a_2x2_mesh_through_Gamma_eV": [-8.91, -6.58]}, "other_runs": "Those of the lone adatom, the clean slab and the other references are in this pair's record of two atoms, and each smaller cluster's in its own.", "notes_on_the_results": {"doubts": ["Under the heaped cluster of 3, a slab atom over 4.5 Å away moved by 0.4 Å, so its energy may include a change of the surface itself.", "An atom of the heaped cluster of 3 lies 1.8 Å below the slab's highest atom but H, and so in the surface or a hollow of it.", "An atom of the heaped cluster lies 1.8 Å below the slab's highest atom but H, and so in the surface or a hollow of it.", "The lowest clusters of 2 and 3 lie at another depth than this size's, by over 1.5 Å. So a binding that counts from such a one includes a change of place, and can be large and of either sign.", "The program questioned the state or energy of the lone adatom in HSE06+D3(BJ) (dispersion_reference_change), the flat cluster in HSE06+D3(BJ) (dispersion_reference_change), the heaped cluster in HSE06+D3(BJ) (dispersion_reference_change) and the clean slab in HSE06+D3(BJ) (dispersion_reference_change)."]}, "run_times": ["relaxations with a learned potential, and not DFT, 5 runs (76 atoms): 1 to 11 s each on one shared H100.", "search for a cluster's structures on the learned potential PET-MAD-S v1.6.0 (76 atoms): 939 s on 8 vCPUs (AMD EPYC).", "search for a cluster's structures on the learned potential PET-OMat-S v1.0.0 (76 atoms): 383 s on 8 vCPUs (Intel Xeon).", "r²SCAN+rVV10 points of a first look at a cluster, in the DFT code, 12 runs (76 atoms): 154 to 683 s each on 8 vCPUs (AMD EPYC, AMD EPYC 9755, Intel Xeon).", "r²SCAN+rVV10 points of a first look at a cluster (first steps chosen on PET-MAD-S v1.6.0, corrected to them), in the DFT code, 6 runs (76 atoms): 281 to 838 s each on 8 vCPUs (AMD EPYC, AMD EPYC 9755, Intel Xeon).", "r²SCAN+rVV10 points of a first look at a cluster (first steps chosen on PET-OMat-S v1.0.0, corrected to them), in the DFT code, 3 runs (76 atoms): 265 to 404 s each on 8 vCPUs (AMD EPYC 9755, Intel Xeon).", "r²SCAN+rVV10 points that relax a cluster (first steps chosen on PET-MAD-S v1.6.0, corrected to them), in the DFT code, 2 runs (76 atoms): 193 to 1,035 s each on 8 vCPUs (AMD EPYC, Intel Xeon).", "r²SCAN+rVV10 points that relax a cluster (first steps chosen on PET-OMat-S v1.0.0, corrected to them), in the DFT code, 2 runs (76 atoms): 866 to 1,706 s each on 8 vCPUs (Intel Xeon).", "r²SCAN+rVV10 points that relax a cluster, with the search for lower states (first steps chosen on PET-MAD-S v1.6.0, corrected to them), in the DFT code, 2 runs (76 atoms): 492 to 1,081 s each on 16 vCPUs (AMD EPYC, Intel Xeon 6975P-C).", "r²SCAN+rVV10 points that relax a cluster, with the search for lower states (first steps chosen on PET-OMat-S v1.0.0, corrected to them), in the DFT code (76 atoms): 1,551 s on 16 vCPUs (AMD EPYC).", "PBEsol points that relax a cluster, with the search for lower states (first steps chosen on PET-MAD-S v1.6.0, corrected to them), in the DFT code (76 atoms): 318 s on 16 vCPUs (AMD EPYC 9755).", "rev-vdW-DF2 points that relax a cluster, with the search for lower states (first steps chosen on PET-MAD-S v1.6.0, corrected to them), in the DFT code (76 atoms): 253 s on 16 vCPUs (AMD EPYC).", "HSE06+D3(BJ) single point of a cluster on its slab, with the search for lower states, in the DFT code, 2 runs (76 atoms): 5,757 to 14,927 s each on 32 vCPUs (AMD EPYC 9755, Intel Xeon).", "r²SCAN+rVV10 single points of a cluster lifted off its slab, with the search for lower states, in the DFT code, 2 runs (4 atoms): 793 to 1,790 s each on 8 vCPUs (Intel Xeon).", "PBEsol points that relax a cluster, with the search for lower states (first steps chosen on PET-OMat-S v1.0.0, corrected to them), in the DFT code (76 atoms): 380 s on 16 vCPUs (AMD EPYC).", "rev-vdW-DF2 points that relax a cluster, with the search for lower states (first steps chosen on PET-OMat-S v1.0.0, corrected to them), in the DFT code (76 atoms): 629 s on 16 vCPUs (AMD EPYC)."]}